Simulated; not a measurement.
{"title": "Ordered monolayers of R–COOH (R = undec-10-enyl) on bare Pt(111)", "method": "Plane-wave PAW DFT in VASP 6.6.1, at 0 K with no vibrations. rev-vdW-DF2 relaxed the structures, and r²SCAN+rVV10, optB88-vdW and BEEF-vdW are single points on those. The three vdW-DFs use VASP's recommended PAW datasets at 500 eV, and r²SCAN+rVV10 harder ones at 600 eV. The single points have real-space projectors, a dipole correction and on a metal a finer mesh of k-points than the relaxations. Smearing is Gaussian, of 0.15 eV on a metal and otherwise 0.03, and energies are extrapolated to none. At each density, rigid molecules with extended chains were packed from random starts, the learned potential PET-MAD-S with D3 relaxed and varied the best of those, and DFT relaxed the lowest few. The free molecule is the lowest of up to four conformers, with its chain extended.", "known_errors": "This kind of calculation missed our marks against measured monolayers, each of which was compared at its measured density, or else at the one with the lowest energy per molecule. For 33 layers the change of work function was off by 0.5 to 0.6 eV (69 to 87%, by the functional), mostly too negative, which is about as poor as guessing one value. Only 8 of those were measured from a clean face, and there rev-vdW-DF2 was off by 0.4 eV (56%). The tilts of 22 were off by 23° (109%), mostly too large. The thicknesses of 13 were off by 18%, and the densities of 18 by 19%, both mostly too small. The energies are unchecked. A second, harder search of 55 random layers found a packing over 0.1 eV lower for 3 of them, by up to 0.3 eV (16%). It moved their changes of work function, which depend strongly on the packing, by about 0.14 eV (12%) on average, and by up to 1.6 eV. Finer k-points moved 16 layers' energies by at most 0.02 eV (0.3% on average). The layer is a perfect crystal with at most three molecules in its cell, on a flat face. So small a cell can space the heads unevenly, which overstates a layer's crowding. A real layer has disordered chains, domains and pinholes, and may rebuild the face, as thiolates do on Cu, Ag and Au by binding adatoms. The search started from the stated form of the head, with acidic protons free to move, so another form may be lower. No barrier to forming the layer, or to its falling apart, was calculated. The energies leave out the entropy that a gas loses on binding, and any solvent, so they don't by themselves say which density forms. ", "face": {"name": "bare Pt(111)", "made": "The slab was cut from the bulk crystal, with 4 atomic layers. The lowest 2 are held at the bulk's places. It keeps the lattice constants of r²SCAN+rVV10, and was relaxed again in each layer's own cell."}, "molecule": {"formula": "C₁₂H₂₂O₂", "smiles": "OC(=O)CCCCCCCCCC=C", "R": "undec-10-enyl"}, "equation": "R–COOH → RCOO* + ½ H₂", "notation": "* marks what is on the face, and a negative energy is downhill from the clean face and the gas. A tilt is from the face's normal, and the thickness runs from the clean face's highest atom to each molecule's highest, both other than H, and is averaged over the cell's molecules. The change of work function is that of the vacuum level over the face, against that under the slab.", "layers": [{"molecules_per_nm²": 5.0, "area_per_molecule_Å²": 20.0, "molecules_in_the_cell": 1, "k_points": "10×10", "energy_of_the_equation_per_molecule_eV": {"rev-vdW-DF2": -1.05, "r²SCAN+rVV10": -1.22, "optB88-vdW": -1.48, "BEEF-vdW": -0.52}, "energy_per_area_in_rev-vdW-DF2_eV_per_nm²": -5.3, "change_of_work_function_eV": {"rev-vdW-DF2": -1.81, "r²SCAN+rVV10": -1.78, "optB88-vdW": -1.74, "BEEF-vdW": -1.59}, "work_function_of_the_clean_slab_eV": {"rev-vdW-DF2": 5.98, "r²SCAN+rVV10": 5.84, "optB88-vdW": 5.99, "BEEF-vdW": 5.92}, "tilt_of_each_tail_degrees": [30], "thickness_Å": 14.8, "gauche_bonds_within_the_cell's_tails": 0, "each_molecule's_bonds_to_the_face_Å": ["O–Pt 2.11, O–Pt 2.13"], "packings_relaxed_with_the_potential": 59, "DFT's_other_packings_above_it_eV_per_molecule": [0.0, 0.02]}, {"molecules_per_nm²": 4.28, "area_per_molecule_Å²": 23.4, "molecules_in_the_cell": 2, "k_points": "4×9", "energy_of_the_equation_per_molecule_eV": {"rev-vdW-DF2": -1.08, "r²SCAN+rVV10": -1.26, "optB88-vdW": -1.5, "BEEF-vdW": -0.58}, "energy_per_area_in_rev-vdW-DF2_eV_per_nm²": -4.6, "change_of_work_function_eV": {"rev-vdW-DF2": -1.7, "r²SCAN+rVV10": -1.68, "optB88-vdW": -1.65, "BEEF-vdW": -1.52}, "work_function_of_the_clean_slab_eV": {"rev-vdW-DF2": 5.99, "r²SCAN+rVV10": 5.84, "optB88-vdW": 6.0, "BEEF-vdW": 5.92}, "tilt_of_each_tail_degrees": [44, 41], "thickness_Å": 13.2, "gauche_bonds_within_the_cell's_tails": 0, "each_molecule's_bonds_to_the_face_Å": ["O–Pt 2.09, O–Pt 2.13", "O–Pt 2.13, O–Pt 2.14"], "packings_relaxed_with_the_potential": 80, "DFT's_other_packings_above_it_eV_per_molecule": [0.03, 0.14]}, {"molecules_per_nm²": 3.75, "area_per_molecule_Å²": 26.7, "molecules_in_the_cell": 1, "k_points": "8×9", "energy_of_the_equation_per_molecule_eV": {"rev-vdW-DF2": -1.05, "r²SCAN+rVV10": -1.16, "optB88-vdW": -1.44, "BEEF-vdW": -0.67}, "energy_per_area_in_rev-vdW-DF2_eV_per_nm²": -3.9, "change_of_work_function_eV": {"rev-vdW-DF2": -1.68, "r²SCAN+rVV10": -1.66, "optB88-vdW": -1.64, "BEEF-vdW": -1.5}, "work_function_of_the_clean_slab_eV": {"rev-vdW-DF2": 5.99, "r²SCAN+rVV10": 5.84, "optB88-vdW": 6.0, "BEEF-vdW": 5.92}, "tilt_of_each_tail_degrees": [47], "thickness_Å": 12.6, "gauche_bonds_within_the_cell's_tails": 0, "each_molecule's_bonds_to_the_face_Å": ["O–Pt 2.11, O–Pt 2.13"], "packings_relaxed_with_the_potential": 80, "DFT's_other_packings_above_it_eV_per_molecule": [0.06, 0.08]}], "between_the_densities": {"molecules_per_nm²_with_the_lowest_energy_per_molecule": {"rev-vdW-DF2": 4.28, "r²SCAN+rVV10": 4.28, "optB88-vdW": 4.28, "BEEF-vdW": 3.75}, "one_density_is_within_0.05_eV_of_the_lowest_in_every_method": false, "energy_of_each_added_molecule_eV": {"from 3.75 to 4.28 per nm²": {"rev-vdW-DF2": -1.4, "r²SCAN+rVV10": -1.9, "optB88-vdW": -1.9, "BEEF-vdW": 0.1}, "from 4.28 to 5.00 per nm²": {"rev-vdW-DF2": -0.9, "r²SCAN+rVV10": -1.0, "optB88-vdW": -1.4, "BEEF-vdW": -0.2}}, "note": "An added molecule's energy is a small difference between two layers, which magnifies their errors several times."}, "structure_of_one_layer": {"molecules_per_nm²": 5.0, "cell_Å": [[-4.163, 2.404, 0.0], [0.0, -4.807, 0.0], [0.0, 0.0, 42.0]], "atoms_Å": ["Pt -1.39 -0.80 1.00 held", "Pt 0.00 -1.60 3.27 held", "Pt -2.80 0.01 5.52", "Pt -1.44 -0.79 7.77", "Pt -2.78 1.60 1.00 held", "Pt -1.39 0.80 3.27 held", "Pt -4.16 2.42 5.57", "Pt -2.83 -3.20 7.89", "Pt 0.00 -3.21 1.00 held", "Pt -2.78 -1.60 3.27 held", "Pt -1.40 -2.42 5.56", "Pt -4.21 -0.78 7.88", "O -4.02 -5.44 9.97", "C -3.36 -4.51 10.54", "O -2.88 -3.45 10.00", "C -3.04 -4.71 12.01", "C -4.02 -5.61 12.76", "C -3.54 -5.94 14.17", "C -4.50 -6.84 14.94", "C -3.99 -7.20 16.34", "C -4.95 -8.10 17.12", "C -4.43 -8.45 18.51", "C -5.39 -9.31 19.33", "C -4.86 -9.62 20.74", "C -5.82 -10.41 21.57", "C -6.41 -9.97 22.69", "H -2.93 -3.73 12.48", "H -2.03 -5.17 12.01", "H -4.16 -6.54 12.17", "H -5.01 -5.12 12.79", "H -2.55 -6.43 14.11", "H -3.38 -5.00 14.74", "H -5.49 -6.34 15.02", "H -4.68 -7.77 14.36", "H -3.81 -6.27 16.91", "H -3.01 -7.70 16.25", "H -5.13 -9.03 16.55", "H -5.93 -7.60 17.21", "H -4.21 -7.52 19.07", "H -3.45 -8.98 18.42", "H -5.59 -10.26 18.79", "H -6.36 -8.79 19.42", "H -4.61 -8.67 21.25", "H -3.91 -10.18 20.64", "H -6.07 -11.41 21.19", "H -6.19 -8.98 23.09", "H -7.12 -10.59 23.25"]}, "run_times": ["rev-vdW-DF2 relaxation of a molecule in VASP, with the learned potential PET-MAD-S choosing the steps, 4 runs (36 atoms): 355 to 685 s each on 32 vCPUs (AMD EPYC, Intel Xeon).", "single points of a molecule in VASP, in rev-vdW-DF2, optB88-vdW, BEEF-vdW (36 atoms): 365 s on 32 vCPUs (AMD EPYC).", "single points of a molecule in VASP, in r²SCAN+rVV10 (36 atoms): 386 s on 32 vCPUs (AMD EPYC).", "rev-vdW-DF2 relaxation of a molecule in VASP, with the learned potential PET-MAD-S choosing the steps (2 atoms): 160 s on 8 vCPUs (AMD EPYC).", "single points of a molecule in VASP, in rev-vdW-DF2, optB88-vdW, BEEF-vdW (2 atoms): 206 s on 8 vCPUs (AMD EPYC).", "single points of a molecule in VASP, in r²SCAN+rVV10 (2 atoms): 183 s on 8 vCPUs (AMD EPYC).", "search over packings with the learned potential PET-MAD-S and D3, 2 runs (47 to 51 atoms): 205 to 276 s each on 16 vCPUs (AMD EPYC, Intel Xeon).", "rev-vdW-DF2 relaxation in VASP, with the learned potential PET-MAD-S choosing the steps, 11 runs (12 to 47 atoms): 488 to 3,820 s each on 16 vCPUs (AMD EPYC, Intel Xeon).", "single points in VASP, in rev-vdW-DF2, optB88-vdW, BEEF-vdW, 6 runs (12 to 47 atoms): 1,531 to 3,482 s each on 16 vCPUs (AMD EPYC, Intel Xeon).", "single points in VASP, in r²SCAN+rVV10, 6 runs (12 to 98 atoms): 1,917 to 6,415 s each on 32 vCPUs (AMD EPYC, Intel Xeon).", "single points in VASP, in rev-vdW-DF2, with spin (47 atoms): 1,439 s on 16 vCPUs (AMD EPYC).", "search over packings with the learned potential PET-MAD-S and D3 (98 atoms): 588 s on 32 vCPUs (Intel Xeon).", "rev-vdW-DF2 relaxation in VASP, with the learned potential PET-MAD-S choosing the steps, 6 runs (51 to 98 atoms): 720 to 8,899 s each on 32 vCPUs (AMD EPYC, Intel Xeon).", "single points in VASP, in rev-vdW-DF2, optB88-vdW, BEEF-vdW, 4 runs (51 to 98 atoms): 1,446 to 4,422 s each on 32 vCPUs (AMD EPYC, Intel Xeon).", "single points in VASP, in rev-vdW-DF2, with spin, 2 runs (51 to 98 atoms): 550 to 1,885 s each on 32 vCPUs (AMD EPYC, Intel Xeon)."]}